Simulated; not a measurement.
{"formula": "Ba2Ni5Sn4", "space_group": "C2/m", "property": "plasma frequency and Fermi velocity", "method": {"name": "r²SCAN", "program": "The DFT code and BoltzTraP2 26.3.1", "known_error": "In our tests on 28 metals, its plasma frequencies missed the measured ones by 13% in the median and were mostly too high, most of all in the magnets Fe and FeSn, at 1.7 and 2.6 times the measured."}, "notes": ["BoltzTraP2 interpolated the bands from 4591 irreducible k-points. The sums over the Fermi surface are at 300 K, without spin–orbit coupling. The plasma frequency is Drude's, unscreened. All electrons are taken to have one mean free path λ, which isn't calculated. Correlations that make electrons heavier are left out."], "values": {"plasma_frequency_eV": 3.06, "rms_fermi_velocity_1e5_m_per_s": 3.67, "resistivity_times_mean_free_path_1e-16_ohm_m2": 20.9, "lowest_plasma_frequency_eV": 2.0, "highest_plasma_frequency_eV": 4.05, "resistivity_times_mean_free_path_along_best_axis_1e-16_ohm_m2": 12.9, "resistivity_times_mean_free_path_along_worst_axis_1e-16_ohm_m2": 44.2}, "structure": {"cell": {"a": 13.144, "b": 4.274, "c": 9.608, "beta": 113.99}, "sites": [["Ba", "4i", 0.3235, 0, 0.35], ["Ni", "2a", 0, 0, 0], ["Ni", "4i", 0.1438, 0, 0.9004], ["Ni", "4i", 0.4799, 0, 0.819], ["Sn", "4i", 0.0429, 0, 0.3221], ["Sn", "4i", 0.3463, 0, 0.9448]], "relaxed_in": "r²SCAN", "starting_structure": "a guess, made by putting other elements into another crystal's structure, and relaxing or resizing it with learned potentials"}, "ground_state": {"method": "r²SCAN", "program": "dft", "energy_above_hull_meV_per_atom": 67, "magnetic_order": "none"}, "notes_on_the_results": {"notes": ["The plasma frequency is 4.05 eV along b, 2.77 at 2° from a and 2.00 at 2° from the normal to the ab plane, with a root mean square of 3.06. On their own k-mesh, these sums have 0.60 states per eV and atom at the Fermi level.", "The resistivity times λ is 12.9 × 10⁻¹⁶ Ω m² along b, 23.0 along a and 44.2 normal to the ab plane, with a harmonic mean of 20.9."]}, "run_times": {"this_property": ["r²SCAN single point with band energies, 13 runs (11 atoms, 200 k-points): from 18 s (bands at 88 k-points) to 92 s (bands at 1,147 k-points) on 16 vCPUs, summing to 8.5 min.", "BoltzTraP2, band interpolation and Boltzmann transport, 4 runs (11 atoms, 7 bands): from 3 s (88 irreducible k-points) to 12 s (1,829 irreducible k-points) on 4 vCPUs (Intel Xeon), summing to 22 s.", "BoltzTraP2, band interpolation and Boltzmann transport (11 atoms, 7 bands, 4,591 irreducible k-points): 2.3 min on 32 vCPUs (AMD EPYC).", "Together these used 3.5 vCPU-hours."]}}